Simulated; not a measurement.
{"material": "I4₁md TaP(103) on P4/nmm PrSF(001)", "family": "metals on semiconductors and insulators", "design": {"substrate": "PrSF", "film": "TaP", "fit": 1}, "method": "One abrupt interface between two stoichiometric slabs in vacuum, at 0 K, with the film strained to the substrate. Indices are on the axes of each space group's standard setting. Each crystal was relaxed beforehand in r²SCAN+rVV10 in VASP. The learned potential PET-MAD ranked its faces and endings, and with D3 chose the arrangement, and but for magnetic metals and some other magnets set the film's thinning and inner displacements and each slab's far face, which DFT holds as they are. r²SCAN+rVV10 in our DFT code (PAW, 480 eV, dipole correction) relaxed up to 6 Å on each side of the interface, and the same atoms of each slab alone, for up to three pairs of endings. The values are those of the pair with the highest work of separation less the cost of its two cuts, which is the potential's less what the bare slabs gain in DFT. Band edges are those of the unstrained bulk crystals in HSE06, plus any spin–orbit shift from r²SCAN in VASP, lined up by the atoms' potentials in each slab's middle, and followed to the interface along any field there.", "check_against_measurements": {"summary": "The barriers were compared with published measurements on 249 pairs, whatever face was measured and with a pair's two barriers related by its measured gap, and were 0.45 eV off for electrons and 0.53 for holes (root mean square), with the largest misses on wide gaps. Their differences between two substrates under one metal beat predicting none, though for electrons only narrowly without the gaps of over 5 eV, but those between two metals on one substrate didn't: they were 0.44 eV off against 0.38, though 70% of those measured at 0.2 eV or more had the right sign. The works were compared with those of 62 pairs, mostly from liquid drops on ceramics or glass and then raised by 28% (the median by which the solid metals' calculated surface energies exceed their liquids' measured surface tensions), and were 0.76 J/m² too high on average, most of all on nitrides, SiC and diamond, and their differences were worse than predicting none (1.04 against 0.54 J/m²). The dipole is unchecked. Where two metals' barriers were calculated to differ by 0.65 eV or more, the measured difference was typically a third of that, so a ranking of metals is the calculation's, and may not hold in real contacts. The 25 electron barriers that were calculated at 0.6 eV or less, with 1.5 eV or more for holes, were 0.5 eV too low on average. About a fifth of the library was added after this comparison: most of its magnets, ordered alloys and semimetals, every crystal of over 24 atoms, and those with Pr, Nd or a noble gas. Eleven electron barriers with those metals, seven of them Cr's, were then 0.77 eV off, or 0.43 without Cr on BN, which was 2.2 eV too low. Three more were stopped unfinished.", "properties": {"electron barrier": {"bar": "missed, with an error in a change of substrate of 0.63 eV, against a bar of 0.40 and 1.31 for predicting no change", "least_change_taken_as_resolved": "0.65 eV"}, "hole barrier": {"bar": "missed, with an error in a change of substrate of 0.80 eV, against a bar of 0.40 and 1.71 for predicting no change", "least_change_taken_as_resolved": "0.8 eV"}}, "failed": {"a barrier's change between two metals on one substrate": "an error of 0.44 eV, against a bar of 0.40 and 0.38 for predicting no change", "work of separation": "an error in a change of 1.04 J/m², against a bar of 0.45 and 0.54 for predicting no change"}}, "known_limit": "Against measurements of liquid metals on crystals with a gap, this method's works of separation did worse than predicting no change. They are those of ideal, clean faces, and can be many times the measured ones, above all on diamond, SiC and nitrides.", "warnings": ["The 4f electrons of Pr are held in the core, as for a trivalent atom, by pslibrary's PAW files with an added f projector that was set by agreement with VASP.", "In real PrSF, 4f levels can lie inside this gap, which may then be narrower, and neither code has them.", "Nothing tests how far the two crystals would react in time, or whether this interface could be grown. Other faces, endings or oxygen contents can give very different values."], "caution": "Some of these results are doubtful; see the notes after them.", "substrate": {"formula": "PrSF", "space_group": "P4/nmm", "lattice_lengths_A": [3.972, 3.972, 6.928], "face": "(001)", "cells_in_the_ending": 1, "outer_planes_before_relaxing": "S, Pr at 0.8 Å, F₂ at 2.4 Å", "on_the_relaxed_bare_face": "each element's outermost atom lies at a depth of 0.0 Å for S, 0.9 Å for Pr and 2.5 Å for F", "hse06_gap_eV": 2.08, "r2scan_rvv10_gap_without_spin_orbit_coupling_eV": 1.63, "spin_orbit_coupling_included": true, "bare_ionisation_energy_eV": 6.92, "bare_electron_affinity_eV": 4.84}, "film": {"formula": "TaP", "space_group": "I4_1md", "lattice_lengths_A": [3.318, 3.318, 11.35], "face": "(103)", "cells_in_the_ending": 1, "outer_planes_before_relaxing": "P, TaP at 0.6 Å, Ta at 1.2 Å, P at 2.5 Å", "on_the_relaxed_bare_face": "each element's outermost atom lies at a depth of 0.0 Å for P and 0.8 Å for Ta", "note": "The lattice lengths are the unstrained crystal's, and the bare levels the strained film's.", "bare_work_function_eV": 4.94}, "fit": "5 cells of TaP(103) on 8 of PrSF(001), with [3-1-1] along [100], in 126.2 Å² and 244 atoms; the film is strained by +3.0% and −2.1% in the plane and +0.1% along its normal", "values": {"electron_barrier_eV": -0.06, "hole_barrier_eV": 2.14, "work_of_separation_J_per_m2": 0.59, "shortest_distance_across_A": 2.19, "interface_dipole_eV": 0.15}, "standard_errors": {"electron_barrier_eV": 0.2, "hole_barrier_eV": 0.2, "interface_dipole_eV": 0.2}, "definitions": {"electron_barrier_eV": "The substrate's conduction edge less the Fermi level.", "hole_barrier_eV": "The Fermi level less the substrate's valence edge.", "work_of_separation_J_per_m2": "The energy to part the interface into two relaxed slabs, with the film still strained.", "shortest_distance_across_A": "The shortest distance between an atom of the substrate and one of the film.", "interface_dipole_eV": "How far joining raises the film's levels against the substrate's, from where a common vacuum level puts them.", "standard_errors": "Rough allowances for tied endings, a field in a slab, charge in r²SCAN's bands or a semimetal's gap on the k-mesh. They aren't statistical, and leave out the method's own error."}, "search": ["the learned potential PET-MAD, with D3's dispersion, relaxed 32 placings, and has a work of separation of 0.69 J/m² for this one", "PrSF ends, before relaxing and in one cell of its face, in S, Pr at 0.8 Å, F₂ at 2.4 Å", "TaP ends, before relaxing and in one cell of its face, in P, TaP at 0.6 Å, Ta at 1.2 Å, P at 2.5 Å", "the potential has no spin, and was given La in place of Pr"], "other_endings": [], "bonding": "shortest distance across 2.19 Å (P–S, the film's atom first); contacts within 1.17 times their covalent radii and 0.7 Å of both atoms' shortest: P–S 0.8 per nm² at 2.19 Å, Ta–S 4.0 per nm² at 2.58–3.14 Å, P–Pr 3.2 per nm² at 2.98–3.34 Å, Ta–Pr 1.6 per nm² at 3.73–4.31 Å", "structure": {"cell_A": [[-7.944, 0.0, 0.0], [-3.972, -15.888, 0.0], [0.0, 0.0, 46.08]], "symbols": "S Pr F F Pr S S Pr F F Pr S S Pr F F Pr S S Pr F F Pr S S Pr F F Pr S S Pr F F Pr S S Pr F F Pr S S Pr F F Pr S S Pr F F Pr S S Pr F F Pr S S Pr F F Pr S S Pr F F Pr S S Pr F F Pr S S Pr F F Pr S S Pr F F Pr S S Pr F F Pr S S Pr F F Pr S S Pr F F Pr S S Pr F F Pr S S Pr F F Pr S S Pr F F Pr S S Pr F F Pr S S Pr F F Pr S S Pr F F Pr S Ta Ta P P Ta Ta P P Ta Ta P P Ta Ta P P Ta Ta P P Ta Ta P P Ta Ta P P Ta Ta P P Ta Ta P P Ta Ta P P Ta Ta P P Ta Ta P P Ta Ta P P Ta Ta P P Ta Ta P P Ta Ta P P Ta Ta P P Ta Ta P P Ta Ta P P Ta Ta P P Ta Ta P P Ta Ta P P Ta Ta P P Ta Ta P P Ta Ta P P", "substrate_atoms": 144, "positions_from_the_learned_potential_A": [[-5.95, -11.92, 7.04], [-7.94, -9.94, 7.97], [-7.94, -11.92, 9.62], [-5.95, -9.93, 9.61], [-5.96, -11.92, 11.24], [-7.94, -9.93, 12.11], [-5.96, -11.92, 14.18], [-7.94, -9.93, 15.03], [-7.94, -11.92, 16.61], [-5.96, -9.93, 16.61], [-5.96, -11.92, 18.19], [-7.94, -9.93, 19.04], [-5.96, -11.92, 21.11], [-7.96, -9.92, 21.93], [-8.01, -11.87, 23.58], [-6.01, -9.94, 23.59], [-6.06, -11.89, 25.16], [-8.05, -9.87, 26.14], [-5.95, -7.94, 7.04], [-7.94, -5.96, 7.97], [-7.94, -7.95, 9.62], [-5.95, -5.96, 9.61], [-5.96, -7.95, 11.24], [-7.94, -5.96, 12.11], [-5.96, -7.94, 14.18], [-7.94, -5.96, 15.03], [-7.94, -7.94, 16.61], [-5.96, -5.96, 16.61], [-5.96, -7.94, 18.19], [-7.94, -5.96, 19.04], [-5.96, -7.94, 21.11], [-7.94, -5.97, 21.94], [-7.96, -7.96, 23.62], [-5.95, -6.0, 23.54], [-5.94, -7.99, 25.16], [-7.79, -6.04, 26.19], [-5.95, -3.97, 7.04], [-7.94, -1.99, 7.97], [-7.94, -3.98, 9.62], [-5.95, -1.99, 9.61], [-5.96, -3.97, 11.24], [-7.94, -1.99, 12.11], [-5.96, -3.97, 14.18], [-7.94, -1.99, 15.03], [-7.94, -3.97, 16.61], [-5.96, -1.99, 16.61], [-5.96, -3.97, 18.19], [-7.94, -1.99, 19.04], [-5.96, -3.97, 21.11], [-7.93, -2.0, 21.98], [-7.9, -3.99, 23.67], [-5.89, -1.97, 23.62], [-5.81, -4.07, 25.11], [-7.42, -2.2, 26.38], [-9.93, -11.92, 7.04], [-3.97, -9.94, 7.97], [-3.97, -11.92, 9.62], [-9.93, -9.93, 9.61], [-9.93, -11.92, 11.24], [-3.97, -9.93, 12.11], [-9.93, -11.92, 14.18], [-3.97, -9.93, 15.03], [-3.97, -11.92, 16.61], [-9.93, -9.93, 16.61], [-9.93, -11.92, 18.19], [-3.97, -9.93, 19.04], [-9.93, -11.92, 21.11], [-3.99, -9.93, 21.92], [-4.04, -11.88, 23.53], [-9.96, -9.9, 23.61], [-10.1, -11.84, 25.16], [-4.08, -10.0, 26.18], [-9.93, -7.94, 7.04], [-3.97, -5.96, 7.97], [-3.97, -7.95, 9.62], [-1.98, -5.96, 9.61], [-9.93, -7.95, 11.24], [-3.97, -5.96, 12.11], [-1.99, -7.94, 14.18], [-3.97, -5.96, 15.03], [-3.97, -7.94, 16.61], [-1.99, -5.96, 16.61], [-1.99, -7.94, 18.19], [-3.97, -5.96, 19.04], [-1.99, -7.94, 21.11], [-3.93, -5.97, 21.97], [-3.94, -8.01, 23.58], [-1.86, -5.95, 23.65], [-2.0, -7.97, 25.28], [-3.87, -6.02, 25.88], [-1.98, -3.97, 7.04], [-3.97, -1.99, 7.97], [-3.97, -3.98, 9.62], [-1.98, -1.99, 9.61], [-1.99, -3.97, 11.24], [-3.97, -1.99, 12.11], [-1.99, -3.97, 14.18], [-3.97, -1.99, 15.03], [-3.97, -3.97, 16.61], [-1.99, -1.99, 16.61], [-1.99, -3.97, 18.19], [-3.97, -1.99, 19.04], [-1.99, -3.97, 21.11], [-3.95, -1.98, 21.96], [-3.84, -3.93, 23.6], [-1.87, -1.98, 23.82], [-1.81, -4.04, 25.35], [-3.83, -2.04, 26.08], [-1.98, -0.0, 7.04], [-7.94, -13.91, 7.97], [-3.97, -0.0, 9.62], [-5.95, -13.91, 9.61], [-1.99, -0.0, 11.24], [-7.94, -13.9, 12.11], [-1.99, 0.0, 14.18], [-7.94, -13.9, 15.03], [-3.97, 0.0, 16.61], [-5.96, -13.9, 16.61], [-1.99, 0.0, 18.19], [-7.94, -13.9, 19.04], [-1.99, 0.0, 21.11], [-7.97, -13.89, 21.95], [-7.93, -15.87, 23.76], [-6.08, -13.94, 23.64], [-5.95, -15.81, 25.35], [-8.26, -13.59, 26.14], [-5.95, -0.0, 7.04], [-3.97, -13.91, 7.97], [-7.94, -0.0, 9.62], [-9.93, -13.91, 9.61], [-5.96, -0.0, 11.24], [-3.97, -13.9, 12.11], [-5.96, 0.0, 14.18], [-3.97, -13.9, 15.03], [0.0, 0.0, 16.61], [-9.93, -13.9, 16.61], [-5.96, 0.0, 18.19], [-3.97, -13.9, 19.04], [-5.96, 0.0, 21.11], [-4.0, -13.91, 21.96], [-7.95, -0.1, 23.71], [-9.95, -13.91, 23.56], [-9.96, -15.84, 25.22], [-4.06, -13.86, 25.93], [-6.97, -14.77, 38.86], [-10.33, -14.0, 38.52], [-4.74, -13.62, 39.04], [-8.2, -12.81, 38.16], [-4.92, -15.22, 36.93], [-8.13, -14.5, 36.22], [-10.67, -14.01, 36.16], [-5.91, -13.31, 35.59], [-9.85, -12.52, 34.33], [-5.94, -14.98, 33.71], [-8.45, -14.5, 33.71], [-3.74, -13.77, 33.1], [-7.63, -12.98, 31.84], [-10.88, -12.25, 31.19], [-6.24, -14.97, 31.25], [-9.47, -14.22, 30.7], [-5.41, -13.5, 29.35], [-8.66, -12.87, 28.76], [-3.2, -12.31, 28.68], [-7.27, -14.88, 28.26], [-3.79, -2.06, 38.86], [-7.16, -1.29, 38.52], [-1.57, -0.91, 39.04], [-5.02, -0.1, 38.16], [-1.75, -2.51, 36.93], [-4.95, -1.79, 36.22], [-7.49, -1.3, 36.16], [-2.74, -0.6, 35.59], [-10.64, -15.69, 34.33], [-2.76, -2.27, 33.71], [-5.27, -1.79, 33.71], [-0.57, -1.07, 33.11], [-4.47, -0.29, 31.85], [-11.69, -15.46, 31.24], [-3.11, -2.29, 31.26], [-6.35, -1.58, 30.67], [-2.26, -0.8, 29.45], [-5.5, -0.01, 28.99], [-4.01, -15.52, 28.73], [-4.25, -1.99, 28.22], [-4.58, -5.24, 38.86], [-7.95, -4.47, 38.52], [-2.36, -4.09, 39.04], [-5.82, -3.28, 38.16], [-2.54, -5.69, 36.93], [-5.74, -4.97, 36.22], [-8.28, -4.48, 36.16], [-3.53, -3.78, 35.59], [-7.46, -2.98, 34.33], [-3.56, -5.45, 33.71], [-6.07, -4.97, 33.71], [-1.37, -4.26, 33.11], [-5.3, -3.47, 31.86], [-8.55, -2.76, 31.23], [-3.92, -5.46, 31.24], [-7.15, -4.73, 30.59], [-3.19, -3.96, 29.41], [-6.49, -3.12, 28.75], [-1.04, -2.85, 28.75], [-5.11, -5.04, 28.19], [-5.38, -8.42, 38.86], [-8.75, -7.65, 38.52], [-3.15, -7.26, 39.04], [-6.61, -6.45, 38.16], [-3.33, -8.86, 36.93], [-6.54, -8.15, 36.22], [-9.08, -7.66, 36.16], [-4.33, -6.96, 35.59], [-8.26, -6.16, 34.33], [-4.35, -8.62, 33.71], [-6.86, -8.14, 33.71], [-2.16, -7.43, 33.09], [-6.1, -6.64, 31.83], [-9.34, -5.93, 31.21], [-4.68, -8.63, 31.18], [-7.92, -7.9, 30.55], [-3.95, -7.08, 29.34], [-7.22, -6.34, 28.69], [-1.8, -5.9, 28.74], [-5.82, -8.29, 28.15], [-6.17, -11.6, 38.86], [-9.54, -10.82, 38.52], [-3.95, -10.44, 39.04], [-7.41, -9.63, 38.16], [-4.13, -12.04, 36.93], [-7.33, -11.33, 36.22], [-9.87, -10.83, 36.16], [-5.12, -10.13, 35.59], [-9.05, -9.34, 34.33], [-5.14, -11.8, 33.71], [-7.65, -11.32, 33.71], [-2.94, -10.6, 33.09], [-6.87, -9.81, 31.81], [-10.1, -9.1, 31.17], [-5.43, -11.77, 31.18], [-8.67, -11.08, 30.54], [-4.62, -10.28, 29.22], [-7.92, -9.59, 28.68], [-2.47, -9.0, 28.68], [-6.52, -11.63, 28.16]], "relaxed_positions_A": [[-5.95, -11.92, 7.04], [-7.94, -9.94, 7.97], [-7.94, -11.92, 9.62], [-5.95, -9.93, 9.61], [-5.96, -11.92, 11.24], [-7.94, -9.93, 12.11], [-5.96, -11.92, 14.18], [-7.94, -9.93, 15.03], [-7.94, -11.92, 16.61], [-5.96, -9.93, 16.61], [-5.96, -11.92, 18.19], [-7.94, -9.93, 19.04], [-5.96, -11.92, 21.11], [-7.96, -9.92, 21.93], [-8.0, -11.85, 23.52], [-6.01, -9.93, 23.55], [-6.05, -11.87, 25.12], [-8.07, -9.88, 26.05], [-5.95, -7.94, 7.04], [-7.94, -5.96, 7.97], [-7.94, -7.95, 9.62], [-5.95, -5.96, 9.61], [-5.96, -7.95, 11.24], [-7.94, -5.96, 12.11], [-5.96, -7.94, 14.18], [-7.94, -5.96, 15.03], [-7.94, -7.94, 16.61], [-5.96, -5.96, 16.61], [-5.96, -7.94, 18.19], [-7.94, -5.96, 19.04], [-5.96, -7.94, 21.11], [-7.93, -5.97, 21.94], [-7.96, -7.96, 23.56], [-5.94, -5.99, 23.51], [-5.93, -8.0, 25.11], [-7.81, -6.03, 26.09], [-5.95, -3.97, 7.04], [-7.94, -1.99, 7.97], [-7.94, -3.98, 9.62], [-5.95, -1.99, 9.61], [-5.96, -3.97, 11.24], [-7.94, -1.99, 12.11], [-5.96, -3.97, 14.18], [-7.94, -1.99, 15.03], [-7.94, -3.97, 16.61], [-5.96, -1.99, 16.61], [-5.96, -3.97, 18.19], [-7.94, -1.99, 19.04], [-5.96, -3.97, 21.11], [-7.92, -1.99, 21.98], [-7.9, -3.99, 23.61], [-5.88, -1.98, 23.57], [-5.8, -4.08, 25.08], [-7.5, -2.18, 26.24], [-9.93, -11.92, 7.04], [-3.97, -9.94, 7.97], [-3.97, -11.92, 9.62], [-9.93, -9.93, 9.61], [-9.93, -11.92, 11.24], [-3.97, -9.93, 12.11], [-9.93, -11.92, 14.18], [-3.97, -9.93, 15.03], [-3.97, -11.92, 16.61], [-9.93, -9.93, 16.61], [-9.93, -11.92, 18.19], [-3.97, -9.93, 19.04], [-9.93, -11.92, 21.11], [-3.99, -9.93, 21.92], [-4.03, -11.88, 23.48], [-9.96, -9.91, 23.54], [-10.09, -11.87, 25.06], [-4.05, -9.99, 26.07], [-9.93, -7.94, 7.04], [-3.97, -5.96, 7.97], [-3.97, -7.95, 9.62], [-1.98, -5.96, 9.61], [-9.93, -7.95, 11.24], [-3.97, -5.96, 12.11], [-1.99, -7.94, 14.18], [-3.97, -5.96, 15.03], [-3.97, -7.94, 16.61], [-1.99, -5.96, 16.61], [-1.99, -7.94, 18.19], [-3.97, -5.96, 19.04], [-1.99, -7.94, 21.11], [-3.94, -5.96, 21.97], [-3.95, -8.0, 23.52], [-1.87, -5.95, 23.57], [-1.99, -7.98, 25.13], [-3.85, -6.05, 25.87], [-1.98, -3.97, 7.04], [-3.97, -1.99, 7.97], [-3.97, -3.98, 9.62], [-1.98, -1.99, 9.61], [-1.99, -3.97, 11.24], [-3.97, -1.99, 12.11], [-1.99, -3.97, 14.18], [-3.97, -1.99, 15.03], [-3.97, -3.97, 16.61], [-1.99, -1.99, 16.61], [-1.99, -3.97, 18.19], [-3.97, -1.99, 19.04], [-1.99, -3.97, 21.11], [-3.95, -1.98, 21.97], [-3.85, -3.95, 23.56], [-1.89, -1.99, 23.73], [-1.8, -4.03, 25.24], [-3.82, -2.05, 26.01], [-1.98, -0.0, 7.04], [-7.94, -13.91, 7.97], [-3.97, -0.0, 9.62], [-5.95, -13.91, 9.61], [-1.99, -0.0, 11.24], [-7.94, -13.9, 12.11], [-1.99, 0.0, 14.18], [-7.94, -13.9, 15.03], [-3.97, 0.0, 16.61], [-5.96, -13.9, 16.61], [-1.99, 0.0, 18.19], [-7.94, -13.9, 19.04], [-1.99, 0.0, 21.11], [-7.97, -13.89, 21.95], [-7.93, -15.87, 23.68], [-6.09, -13.92, 23.58], [-5.97, -15.78, 25.23], [-8.2, -13.62, 26.03], [-5.95, -0.0, 7.04], [-3.97, -13.91, 7.97], [-7.94, -0.0, 9.62], [-9.93, -13.91, 9.61], [-5.96, -0.0, 11.24], [-3.97, -13.9, 12.11], [-5.96, 0.0, 14.18], [-3.97, -13.9, 15.03], [0.0, 0.0, 16.61], [-9.93, -13.9, 16.61], [-5.96, 0.0, 18.19], [-3.97, -13.9, 19.04], [-5.96, 0.0, 21.11], [-4.0, -13.91, 21.97], [-7.95, -0.09, 23.65], [-9.96, -13.92, 23.52], [-9.96, -15.85, 25.19], [-4.08, -13.85, 25.87], [-6.96, -14.76, 38.81], [-10.33, -13.98, 38.46], [-4.74, -13.6, 38.98], [-8.2, -12.79, 38.11], [-4.92, -15.2, 36.87], [-8.12, -14.49, 36.16], [-10.66, -13.99, 36.11], [-5.91, -13.29, 35.53], [-9.84, -12.5, 34.27], [-5.94, -14.96, 33.65], [-8.45, -14.48, 33.65], [-3.74, -13.76, 33.05], [-7.63, -12.96, 31.76], [-10.88, -12.24, 31.14], [-6.23, -14.96, 31.17], [-9.47, -14.21, 30.63], [-5.38, -13.51, 29.26], [-8.65, -12.88, 28.67], [-3.18, -12.3, 28.62], [-7.28, -14.91, 28.18], [-3.79, -2.05, 38.81], [-7.15, -1.27, 38.46], [-1.56, -0.89, 38.98], [-5.02, -0.08, 38.11], [-1.74, -2.49, 36.87], [-4.95, -1.78, 36.16], [-7.49, -1.28, 36.11], [-2.73, -0.58, 35.53], [-10.64, -15.68, 34.27], [-2.76, -2.25, 33.65], [-5.27, -1.77, 33.65], [-0.57, -1.06, 33.06], [-4.48, -0.27, 31.78], [-11.7, -15.43, 31.19], [-3.11, -2.28, 31.19], [-6.36, -1.56, 30.63], [-2.21, -0.81, 29.36], [-5.49, -0.02, 28.89], [-3.99, -15.52, 28.68], [-4.28, -1.99, 28.15], [-4.58, -5.22, 38.81], [-7.95, -4.45, 38.46], [-2.36, -4.07, 38.98], [-5.81, -3.26, 38.11], [-2.54, -5.67, 36.87], [-5.74, -4.95, 36.16], [-8.28, -4.46, 36.11], [-3.53, -3.76, 35.53], [-7.46, -2.97, 34.27], [-3.55, -5.43, 33.65], [-6.06, -4.95, 33.65], [-1.37, -4.24, 33.05], [-5.31, -3.46, 31.79], [-8.56, -2.73, 31.18], [-3.91, -5.45, 31.17], [-7.15, -4.71, 30.54], [-3.2, -3.96, 29.32], [-6.52, -3.06, 28.66], [-1.07, -2.89, 28.66], [-5.21, -4.99, 28.13], [-5.38, -8.4, 38.81], [-8.74, -7.63, 38.46], [-3.15, -7.24, 38.98], [-6.61, -6.44, 38.11], [-3.33, -8.85, 36.87], [-6.53, -8.13, 36.16], [-9.08, -7.64, 36.11], [-4.32, -6.94, 35.53], [-8.25, -6.14, 34.27], [-4.35, -8.61, 33.65], [-6.86, -8.13, 33.65], [-2.16, -7.42, 33.04], [-6.1, -6.63, 31.76], [-9.35, -5.91, 31.15], [-4.67, -8.62, 31.11], [-7.92, -7.89, 30.5], [-3.96, -7.06, 29.24], [-7.27, -6.32, 28.63], [-1.83, -5.92, 28.68], [-5.88, -8.27, 28.08], [-6.17, -11.58, 38.81], [-9.54, -10.81, 38.46], [-3.95, -10.42, 38.98], [-7.4, -9.61, 38.11], [-4.13, -12.02, 36.87], [-7.33, -11.31, 36.16], [-9.87, -10.82, 36.11], [-5.12, -10.12, 35.53], [-9.05, -9.32, 34.27], [-5.14, -11.78, 33.65], [-7.65, -11.3, 33.65], [-2.94, -10.59, 33.03], [-6.87, -9.8, 31.74], [-10.11, -9.08, 31.11], [-5.43, -11.76, 31.11], [-8.67, -11.08, 30.47], [-4.61, -10.27, 29.16], [-7.94, -9.57, 28.61], [-2.48, -8.98, 28.62], [-6.53, -11.62, 28.09]], "largest_force_eV_per_A": 0.042}, "notes_on_the_results": {"warnings": ["The Fermi level has reached r²SCAN's own conduction band, whose carriers hold it back, so the barriers are less sure. The edges are read just behind the relaxed atoms.", "A negative barrier's size isn't reliable, since the edges were corrected after the charge had settled, and the k-mesh misses the band's extremum. It means that there is little or no barrier, and that the other is about the gap.", "TaP has few states at its Fermi level, which its faces, strain or doping can therefore move, and it's calculated without spin–orbit coupling."]}, "run_times": ["structure search with the learned potential PET-MAD and D3 (244 atoms): 403 s on 16 vCPUs (AMD EPYC).", "r²SCAN+rVV10 potentials and edges of a bulk crystal in our DFT code (6 atoms): 6 s on 16 vCPUs (Intel Xeon).", "HSE06 band edges of a bulk crystal in our DFT code (6 atoms): 21 s on 16 vCPUs (Intel Xeon).", "r²SCAN+rVV10 relaxation of a slab in our DFT code, 3 runs (100 to 244 atoms): 83 to 995 s each on 16 vCPUs (AMD EPYC).", "r²SCAN+rVV10 single point of a slab in our DFT code (244 atoms): 558 s on 60 vCPUs (Intel Xeon).", "r²SCAN+rVV10 single point of a slab in our DFT code, 2 runs (100 to 144 atoms): 51 to 186 s each on 16 vCPUs (Intel Xeon)."]}